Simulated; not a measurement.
{"material": "P-31m BaSb₂O₆(10-11) on F-43m ZnS(110)", "family": "junctions of semiconductors and insulators", "design": {"substrate": "ZnS", "film": "BaSb2O6", "fit": 1}, "method": "One abrupt interface between two stoichiometric slabs in vacuum, at 0 K, with the film strained to the substrate. Indices are on the axes of each space group's standard setting. Each crystal was relaxed beforehand in r²SCAN+rVV10 in VASP. The learned potential PET-MAD ranked its faces and endings, and with D3 chose the arrangement, and but for magnetic metals and some other magnets set the film's thinning and inner displacements and each slab's far face, which DFT holds as they are. r²SCAN+rVV10 in our DFT code (PAW, 480 eV, dipole correction) relaxed up to 6 Å on each side of the interface, and the same atoms of each slab alone, for up to three pairs of endings. The values are those of the pair with the highest work of separation less the cost of its two cuts, which is the potential's less what the bare slabs gain in DFT. Band edges are those of the unstrained bulk crystals in HSE06, plus any spin–orbit shift from r²SCAN in VASP, lined up by the atoms' potentials in each slab's middle, and followed to the interface along any field there.", "check_against_measurements": {"summary": "The valence offsets were compared with published measurements on 103 pairs, whatever face was measured, and the conduction offsets on 40, many of them derived from measured gaps. They were 0.91 and 0.93 eV off (root mean square). Half of the valence offsets were within 0.38 eV, but 19 missed by over 1 eV, and the worst by 3.9 eV. Sorted afterwards, those with a face that is said to be made neutral by a partly filled plane, or with a warning of a field, did no better than predicting no change, and those with a gap of over 6 eV were about 1.2 eV off. The work and the dipole are unchecked. About a fifth of the library was added after this comparison: most of its magnets, ordered alloys and semimetals, every crystal of over 24 atoms, and those with Pr, Nd or a noble gas.", "properties": {"valence offset": {"bar": "missed, with a mean error in a change of 0.92 eV, against a bar of 0.35 and 1.76 for predicting no change", "least_change_taken_as_resolved": "0.95 eV"}, "conduction offset": {"bar": "missed, with a mean error in a change of 0.70 eV, against a bar of 0.35 and 1.42 for predicting no change", "least_change_taken_as_resolved": "0.95 eV"}}}, "known_limit": "Our DFT code often warns that a k-mesh, which is shifted off Γ, lacks the crystal's symmetry. For 107 bulk crystals with that warning, the HSE06 gaps were within 0.1 eV of VASP's. Its effect on the slabs is untested.", "warnings": ["Nothing tests how far the two crystals would react in time, or whether this interface could be grown. Other faces, endings or oxygen contents can give very different values."], "substrate": {"formula": "ZnS", "space_group": "F-43m", "lattice_lengths_A": [5.37, 5.37, 5.37], "face": "(110)", "cells_in_the_ending": 1, "outer_planes_before_relaxing": "ZnS, ZnS at 1.9 Å", "on_the_relaxed_bare_face": "each element's outermost atom lies at a depth of 0.0 Å for S and 0.6 Å for Zn", "hse06_gap_eV": 3.4, "r2scan_rvv10_gap_without_spin_orbit_coupling_eV": 2.7, "spin_orbit_coupling_included": true, "bare_ionisation_energy_eV": 6.8, "bare_electron_affinity_eV": 3.39}, "film": {"formula": "BaSb2O6", "space_group": "P-31m", "lattice_lengths_A": [5.313, 5.313, 5.758], "face": "(10-11)", "cells_in_the_ending": 1, "outer_planes_before_relaxing": "O₂, Sb at 0.5 Å, BaO at 1.0 Å, O at 1.4 Å", "on_the_relaxed_bare_face": "each element's outermost atom lies at a depth of 0.0 Å for O, 0.7 Å for Sb and 1.0 Å for Ba", "note": "The lattice lengths are the unstrained crystal's, and the bare levels the strained film's.", "hse06_gap_eV": 4.87, "r2scan_rvv10_gap_without_spin_orbit_coupling_eV": 3.77, "spin_orbit_coupling_included": true, "bare_ionisation_energy_eV": 8.52, "bare_electron_affinity_eV": 3.66}, "fit": "2 cells of BaSb₂O₆(10-11) on 4 of ZnS(110), with [1-210] along [001], in 81.6 Å² and 188 atoms; the film is strained by +3.0% and +1.1% in the plane and −1.7% along its normal", "values": {"valence_offset_eV": -2.5, "conduction_offset_eV": -1.03, "work_of_separation_J_per_m2": 0.72, "shortest_distance_across_A": 2.0, "interface_dipole_eV": -0.77, "alignment": "staggered (type II), with the lower conduction edge in BaSb₂O₆ and the higher valence edge in ZnS"}, "standard_errors": {}, "definitions": {"valence_offset_eV": "The film's valence edge less the substrate's.", "conduction_offset_eV": "The film's conduction edge less the substrate's.", "work_of_separation_J_per_m2": "The energy to part the interface into two relaxed slabs, with the film still strained.", "shortest_distance_across_A": "The shortest distance between an atom of the substrate and one of the film.", "interface_dipole_eV": "How far joining raises the film's levels against the substrate's, from where a common vacuum level puts them."}, "search": ["the learned potential PET-MAD, with D3's dispersion, relaxed 32 placings, and has a work of separation of 0.73 J/m² for this one", "ZnS ends, before relaxing and in one cell of its face, in ZnS, ZnS at 1.9 Å", "BaSb₂O₆ ends, before relaxing and in one cell of its face, in O₂, Sb at 0.5 Å, BaO at 1.0 Å, O at 1.4 Å"], "other_endings": [], "bonding": "shortest distance across 2.00 Å (O–Zn, the film's atom first); contacts within 1.17 times their covalent radii and 0.7 Å of both atoms' shortest: O–Zn 3.7 per nm² at 2.00–2.02 Å, Sb–S 1.2 per nm² at 2.52 Å, Ba–S 2.5 per nm² at 3.07–3.69 Å", "structure": {"cell_A": [[0.0, 5.37, 0.0], [-15.19, 0.0, 0.0], [0.0, 0.0, 53.76]], "symbols": "Zn S Zn S Zn S Zn S Zn S Zn S Zn S Zn S Zn S Zn S Zn S Zn S Zn S Zn S Zn S Zn S Zn S Zn S Zn S Zn S Zn S Zn S Zn S Zn S Zn S Zn S Zn S Zn S Zn S Zn S Zn S Zn S Zn S Zn S Zn S Zn S Zn S Zn S Zn S Zn S O O Sb O Ba O Sb O O O O Sb O Ba O Sb O O O O Sb O Ba O Sb O O O O Sb O Ba O Sb O O O O Sb O Ba O Sb O O O O Sb O Ba O Sb O O O O Sb O Ba O Sb O O O O Sb O Ba O Sb O O O O Sb O Ba O Sb O O O O Sb O Ba O Sb O O O O Sb O Ba O Sb O O O O Sb O Ba O Sb O O", "substrate_atoms": 80, "positions_from_the_learned_potential_A": [[-9.5, 3.07, 8.0], [-7.6, 4.12, 7.44], [-11.39, 5.37, 9.38], [-9.49, 1.34, 9.48], [-9.49, 2.7, 11.39], [-11.39, 4.05, 11.34], [-7.6, 5.37, 13.26], [-9.49, 1.34, 13.26], [-9.49, 2.69, 15.16], [-7.6, 4.03, 15.16], [-11.39, 0.0, 17.05], [-9.49, 1.34, 17.05], [-9.49, 2.69, 18.95], [-11.39, 4.03, 18.95], [-11.37, 0.03, 20.86], [-9.48, 1.38, 20.87], [-9.51, 2.75, 22.78], [-11.37, 4.17, 22.84], [-11.41, 0.41, 24.58], [-9.46, 1.57, 24.74], [-5.7, 3.07, 8.0], [-3.8, 4.12, 7.44], [-7.59, 5.37, 9.38], [-5.7, 1.34, 9.48], [-5.7, 2.7, 11.39], [-7.59, 4.05, 11.34], [-3.8, 5.37, 13.26], [-5.7, 1.34, 13.26], [-5.7, 2.69, 15.16], [-3.8, 4.03, 15.16], [-7.6, 0.0, 17.05], [-5.7, 1.34, 17.05], [-5.7, 2.69, 18.95], [-7.6, 4.03, 18.95], [-7.59, 5.35, 20.86], [-5.71, 1.32, 20.82], [-5.67, 2.58, 22.79], [-7.57, 4.02, 22.77], [-7.61, 0.42, 24.25], [-5.57, 1.22, 24.62], [-1.9, 3.07, 8.0], [-0.0, 4.12, 7.44], [-3.8, 5.37, 9.38], [-1.9, 1.34, 9.48], [-1.9, 2.7, 11.39], [-3.8, 4.05, 11.34], [-0.0, 5.37, 13.26], [-1.9, 1.34, 13.26], [-1.9, 2.69, 15.16], [-0.0, 4.03, 15.16], [-3.8, 0.0, 17.05], [-1.9, 1.34, 17.05], [-1.9, 2.69, 18.95], [-3.8, 4.03, 18.95], [-3.81, 5.34, 20.86], [-1.91, 1.31, 20.81], [-1.91, 2.51, 22.79], [-3.77, 3.87, 22.64], [-3.82, 5.13, 24.53], [-1.97, 1.16, 24.64], [-13.29, 3.07, 8.0], [-11.39, 4.12, 7.44], [-15.19, 5.37, 9.38], [-13.29, 1.34, 9.48], [-13.29, 2.7, 11.39], [-15.19, 4.05, 11.34], [-11.39, 5.37, 13.26], [-13.29, 1.34, 13.26], [-13.29, 2.69, 15.16], [-11.39, 4.03, 15.16], [0.0, 0.0, 17.05], [-13.29, 1.34, 17.05], [-13.29, 2.69, 18.95], [0.0, 4.03, 18.95], [-0.02, 0.01, 20.85], [-13.29, 1.36, 20.87], [-13.27, 2.91, 22.63], [-0.08, 4.0, 22.72], [-0.04, 5.35, 24.56], [-13.45, 1.53, 24.48], [-5.61, 0.42, 46.32], [-8.34, 4.57, 46.27], [-6.63, 4.22, 45.61], [-4.9, 3.18, 45.6], [-9.66, 1.38, 45.27], [-7.22, 2.49, 44.76], [-5.47, 1.49, 44.67], [-3.61, 0.83, 44.25], [-6.49, 5.26, 43.96], [-10.04, 0.38, 42.86], [-5.26, 2.11, 42.77], [-3.46, 1.41, 42.33], [-9.36, 3.06, 42.04], [-6.76, 4.07, 41.68], [-4.18, 5.13, 41.42], [-10.07, 1.41, 41.14], [-8.22, 0.78, 40.67], [-3.5, 2.45, 40.61], [-7.08, 3.04, 39.3], [-9.95, 2.03, 39.24], [-8.1, 1.4, 38.78], [-6.39, 0.37, 38.5], [-3.81, 1.41, 38.19], [-8.82, 5.13, 37.88], [-7.11, 4.1, 37.6], [-5.26, 3.46, 37.13], [-8.14, 2.45, 37.07], [-4.12, 0.36, 35.77], [-6.99, 4.72, 35.71], [-5.14, 4.09, 35.24], [-3.43, 3.05, 34.96], [-8.44, 1.41, 34.65], [-5.86, 2.44, 34.35], [-4.15, 1.41, 34.07], [-9.9, 3.46, 33.6], [-5.18, 5.14, 33.54], [-8.75, 0.36, 32.24], [-4.03, 2.03, 32.17], [-9.77, 4.09, 31.71], [-8.08, 3.06, 31.44], [-5.5, 4.14, 31.18], [-2.89, 5.13, 30.79], [-8.8, 1.41, 30.54], [-6.94, 0.86, 30.06], [-9.77, 5.11, 29.97], [-5.65, 3.16, 28.74], [-8.68, 2.09, 28.68], [-6.81, 1.58, 28.19], [-5.11, 0.55, 28.02], [-10.03, 4.01, 27.5], [-7.45, 5.33, 27.19], [-5.77, 4.26, 27.11], [-4.12, 4.04, 26.2], [-6.99, 2.79, 26.62], [-13.21, 3.11, 46.32], [-0.75, 1.88, 46.27], [-14.22, 1.54, 45.61], [-12.5, 0.5, 45.6], [-2.07, 4.07, 45.27], [-14.81, 5.17, 44.76], [-13.07, 4.18, 44.67], [-11.2, 3.52, 44.25], [-14.09, 2.58, 43.96], [-2.44, 3.07, 42.86], [-12.86, 4.8, 42.77], [-11.05, 4.09, 42.33], [-1.77, 0.38, 42.04], [-14.36, 1.38, 41.68], [-11.78, 2.44, 41.42], [-2.48, 4.1, 41.14], [-0.63, 3.46, 40.67], [-11.1, 5.14, 40.61], [-14.67, 0.36, 39.3], [-2.35, 4.72, 39.24], [-0.5, 4.09, 38.78], [-13.99, 3.05, 38.5], [-11.4, 4.09, 38.19], [-1.22, 2.44, 37.88], [-14.71, 1.41, 37.6], [-12.86, 0.78, 37.13], [-0.54, 5.14, 37.07], [-11.71, 3.04, 35.77], [-14.58, 2.03, 35.71], [-12.73, 1.4, 35.24], [-11.03, 0.37, 34.96], [-0.85, 4.09, 34.65], [-13.45, 5.13, 34.35], [-11.75, 4.1, 34.07], [-2.3, 0.78, 33.6], [-12.77, 2.45, 33.54], [-1.16, 3.04, 32.24], [-11.62, 4.72, 32.17], [-2.18, 1.4, 31.71], [-0.48, 0.36, 31.39], [-13.08, 1.36, 31.1], [-10.5, 2.43, 30.83], [-1.2, 4.08, 30.51], [-14.57, 3.37, 30.05], [-2.23, 2.43, 30.0], [-13.48, 0.18, 28.68], [-1.1, 4.58, 28.58], [-14.44, 3.89, 28.12], [-12.69, 2.89, 27.81], [-2.57, 1.39, 27.65], [-15.12, 2.2, 27.32], [-13.38, 1.19, 26.98], [-11.69, 0.35, 26.56], [-14.51, 4.93, 26.4]], "relaxed_positions_A": [[-9.5, 3.07, 8.0], [-7.6, 4.12, 7.44], [-11.39, 5.37, 9.38], [-9.49, 1.34, 9.48], [-9.49, 2.7, 11.39], [-11.39, 4.05, 11.34], [-7.6, 5.37, 13.26], [-9.49, 1.34, 13.26], [-9.49, 2.69, 15.16], [-7.6, 4.03, 15.16], [-11.39, 0.0, 17.05], [-9.49, 1.34, 17.05], [-9.49, 2.69, 18.95], [-11.39, 4.03, 18.95], [-11.37, 0.03, 20.86], [-9.49, 1.38, 20.88], [-9.51, 2.74, 22.79], [-11.37, 4.17, 22.86], [-11.42, 0.41, 24.59], [-9.46, 1.57, 24.77], [-5.7, 3.07, 8.0], [-3.8, 4.12, 7.44], [-7.59, 5.37, 9.38], [-5.7, 1.34, 9.48], [-5.7, 2.7, 11.39], [-7.59, 4.05, 11.34], [-3.8, 5.37, 13.26], [-5.7, 1.34, 13.26], [-5.7, 2.69, 15.16], [-3.8, 4.03, 15.16], [-7.6, 0.0, 17.05], [-5.7, 1.34, 17.05], [-5.7, 2.69, 18.95], [-7.6, 4.03, 18.95], [-7.6, 5.36, 20.85], [-5.71, 1.32, 20.83], [-5.68, 2.6, 22.79], [-7.58, 4.02, 22.77], [-7.61, 0.39, 24.27], [-5.58, 1.23, 24.63], [-1.9, 3.07, 8.0], [-0.0, 4.12, 7.44], [-3.8, 5.37, 9.38], [-1.9, 1.34, 9.48], [-1.9, 2.7, 11.39], [-3.8, 4.05, 11.34], [0.0, 5.37, 13.26], [-1.9, 1.34, 13.26], [-1.9, 2.69, 15.16], [0.0, 4.03, 15.16], [-3.8, 0.0, 17.05], [-1.9, 1.34, 17.05], [-1.9, 2.69, 18.95], [-3.8, 4.03, 18.95], [-3.81, 5.35, 20.86], [-1.91, 1.31, 20.81], [-1.91, 2.52, 22.79], [-3.77, 3.87, 22.65], [-3.83, 5.14, 24.53], [-1.97, 1.17, 24.66], [-13.29, 3.07, 8.0], [-11.39, 4.12, 7.44], [-15.19, 5.37, 9.38], [-13.29, 1.34, 9.48], [-13.29, 2.7, 11.39], [-15.19, 4.05, 11.34], [-11.39, 5.37, 13.26], [-13.29, 1.34, 13.26], [-13.29, 2.69, 15.16], [-11.39, 4.03, 15.16], [0.0, 0.0, 17.05], [-13.29, 1.34, 17.05], [-13.29, 2.69, 18.95], [0.0, 4.03, 18.95], [-0.02, 0.01, 20.84], [-13.29, 1.36, 20.87], [-13.28, 2.91, 22.61], [-0.08, 4.01, 22.72], [-0.03, 5.36, 24.57], [-13.45, 1.56, 24.5], [-5.6, 0.42, 46.31], [-8.32, 4.57, 46.26], [-6.61, 4.22, 45.6], [-4.88, 3.18, 45.59], [-9.64, 1.39, 45.26], [-7.2, 2.49, 44.75], [-5.45, 1.49, 44.66], [-3.59, 0.83, 44.24], [-6.47, 5.26, 43.95], [-10.02, 0.38, 42.85], [-5.24, 2.11, 42.76], [-3.44, 1.41, 42.32], [-9.34, 3.06, 42.03], [-6.74, 4.07, 41.67], [-4.16, 5.13, 41.41], [-10.05, 1.41, 41.13], [-8.2, 0.78, 40.66], [-3.48, 2.46, 40.6], [-7.06, 3.05, 39.29], [-9.93, 2.04, 39.23], [-8.08, 1.4, 38.77], [-6.37, 0.37, 38.49], [-3.79, 1.41, 38.18], [-8.8, 5.13, 37.87], [-7.09, 4.1, 37.59], [-5.24, 3.46, 37.12], [-8.12, 2.46, 37.06], [-4.1, 0.36, 35.76], [-6.97, 4.72, 35.7], [-5.12, 4.09, 35.23], [-3.41, 3.06, 34.95], [-8.42, 1.41, 34.64], [-5.84, 2.44, 34.34], [-4.13, 1.41, 34.06], [-9.88, 3.46, 33.59], [-5.16, 5.14, 33.53], [-8.73, 0.36, 32.23], [-4.01, 2.04, 32.16], [-9.75, 4.09, 31.7], [-8.06, 3.06, 31.44], [-5.49, 4.14, 31.16], [-2.88, 5.13, 30.79], [-8.79, 1.41, 30.54], [-6.93, 0.87, 30.05], [-9.76, 5.12, 29.97], [-5.64, 3.15, 28.74], [-8.67, 2.09, 28.68], [-6.81, 1.59, 28.18], [-5.11, 0.54, 28.04], [-10.02, 4.0, 27.48], [-7.45, 5.34, 27.19], [-5.78, 4.27, 27.12], [-4.15, 4.05, 26.19], [-7.0, 2.8, 26.63], [-13.19, 3.11, 46.31], [-0.73, 1.88, 46.26], [-14.2, 1.54, 45.6], [-12.48, 0.5, 45.59], [-2.05, 4.07, 45.26], [-14.79, 5.18, 44.75], [-13.05, 4.18, 44.66], [-11.19, 3.52, 44.24], [-14.07, 2.58, 43.95], [-2.42, 3.07, 42.85], [-12.84, 4.8, 42.76], [-11.03, 4.09, 42.32], [-1.75, 0.38, 42.03], [-14.34, 1.38, 41.67], [-11.76, 2.44, 41.41], [-2.46, 4.1, 41.13], [-0.61, 3.46, 40.66], [-11.08, 5.14, 40.6], [-14.65, 0.36, 39.29], [-2.33, 4.72, 39.23], [-0.48, 4.09, 38.77], [-13.97, 3.06, 38.49], [-11.38, 4.1, 38.18], [-1.2, 2.44, 37.87], [-14.69, 1.41, 37.59], [-12.84, 0.78, 37.12], [-0.52, 5.14, 37.06], [-11.69, 3.05, 35.76], [-14.56, 2.04, 35.7], [-12.71, 1.4, 35.23], [-11.01, 0.37, 34.95], [-0.83, 4.1, 34.64], [-13.43, 5.13, 34.34], [-11.73, 4.1, 34.06], [-2.28, 0.78, 33.59], [-12.75, 2.46, 33.53], [-1.14, 3.05, 32.23], [-11.6, 4.72, 32.16], [-2.16, 1.4, 31.7], [-0.46, 0.36, 31.39], [-13.06, 1.36, 31.08], [-10.48, 2.43, 30.83], [-1.19, 4.08, 30.51], [-14.56, 3.37, 30.05], [-2.22, 2.44, 30.01], [-13.49, 0.17, 28.69], [-1.1, 4.57, 28.58], [-14.44, 3.88, 28.12], [-12.7, 2.87, 27.83], [-2.56, 1.37, 27.66], [-15.11, 2.19, 27.34], [-13.38, 1.18, 27.0], [-11.69, 0.36, 26.57], [-14.51, 4.92, 26.41]], "largest_force_eV_per_A": 0.069}, "run_times": ["structure search with the learned potential PET-MAD and D3 (188 atoms): 474 s on 16 vCPUs (AMD EPYC).", "r²SCAN+rVV10 potentials and edges of a bulk crystal in our DFT code, 2 runs (2 to 9 atoms): 4 to 5 s each on 16 vCPUs (AMD EPYC).", "HSE06 band edges of a bulk crystal in our DFT code, 2 runs (2 to 9 atoms): 8 to 9 s each on 16 vCPUs (AMD EPYC, Intel Xeon).", "r²SCAN+rVV10 relaxation of a slab in our DFT code, 3 runs (80 to 188 atoms): 37 to 848 s each on 16 vCPUs (AMD EPYC).", "r²SCAN+rVV10 single point of a slab in our DFT code, 3 runs (80 to 188 atoms): 52 to 227 s each on 16 vCPUs (AMD EPYC)."]}